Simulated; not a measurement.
{"formula": "Y2AtBr2", "space_group": "C2/m", "property": "band gap", "method": {"name": "HSE06, without phonons or spin–orbit coupling, but for the values that name the coupling", "program": "dft", "known_error": "In our tests on 150 semiconductors to which it gave 1 to 4 eV, HSE06 missed the measured gap by 0.3 eV on average, and was up to about 1 eV too narrow in ionic ones."}, "notes": ["HSE06's band edges were sought on its k-mesh, at points where the ground state's bands lie at or near their edges, and where its own levels pointed to a narrower gap. So a place that symmetry doesn't fix is usually taken from those bands, and is only rough.", "The change that spin–orbit coupling makes to the gap is from HSE06 made self-consistent with it.", "Coordinates of k are in the reciprocal axes of the conventional cell.", "The remaining notes are on the crystal's structure and ground state.", "Nearly all the compounds of At from which the hull is built are copies of like elements' compounds, so a missing competing phase is likelier than usual.", "Spin–orbit coupling, left out unless a result names it, is strong in At. In our r²SCAN tests it raised four astatides' formation energies by 0.2 eV per At atom, lowered KAtF₄'s by as much, and narrowed the astatides' gaps by up to 0.9 eV."], "structure": {"cell": {"a": 17.406, "b": 3.973, "c": 10.921, "beta": 120.79}, "sites": [["Y", "4i", 0.0772, 0, 0.4578], ["Y", "4i", 0.3668, 0, 0.2126], ["At", "4i", 0.4499, 0, 0.7885], ["Br", "4i", 0.1682, 0, 0.0122], ["Br", "4i", 0.2848, 0, 0.3834]], "relaxed_in": "r²SCAN+rVV10", "starting_structure": "a guess, made by putting other elements into another crystal's structure, with its cell estimated from like compounds, by learned potentials and a fit to DFT's volumes"}, "values": {"band_gap_eV": 1.02, "gap_type": "indirect", "valence_top_at": "Γ", "conduction_bottom_at": "near k = (0, 0.44, 0)", "least_direct_gap_eV": 1.22, "least_direct_gap_at": "Γ", "band_gap_with_spin_orbit_eV": 1.01, "least_direct_gap_with_spin_orbit_eV": 1.22}, "ground_state": {"method": "r²SCAN+rVV10", "program": "dft", "energy_above_hull_meV_per_atom": 21, "band_gap_eV": 0.71, "band_gap_with_spin_orbit_eV": 0.71, "magnetic_order": "none"}, "notes_on_the_results": {"notes": ["The coupling changes the ground state's gap by at most a third, and on average narrows its direct gaps by under a third of the least one, so the bands are taken not to be inverted by it."]}, "run_times": {"this_property": ["HSE06 single point with band energies, 3 runs (10 atoms): from 22 s (24 k-points, bands at 7 k-points) to 73 s (54 k-points, bands at 8 k-points) on 16 vCPUs, summing to 2.3 min.", "HSE06+SOC single point with band energies (10 atoms, 36 k-points, bands at 2 k-points): 10 min on 32 vCPUs (Intel Xeon).", "Together these used 5.9 vCPU-hours."]}}